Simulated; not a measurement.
{"series": "Adsorption of ethyl compounds, EtX, on Si(110), with one H on each top Si atom", "what_changes": "the head group X", "about": "These values are gathered from the members' own records, and the series may have further members that aren't given here. A pair of members is compared in the methods that have both. The methods disagree on it if two put it in opposite orders, each by more than any stated margin, and it's otherwise too close to tell if one is within that margin. Signs are counted likewise. A percentage is null where the mean size is within the margin. Agreement between methods doesn't show that they're right.", "quantities": [{"quantity": "adsorption energy, in eV", "methods_and_checks": ["Plane-wave PAW DFT, with one adsorbate in a periodic slab's cell. A learned potential proposed the poses, r²SCAN+rVV10 relaxed the best, and the other functionals took its lowest structure, which they relaxed again on metals and left as it was elsewhere, so another form may be lower in them. Each value is for the lowest structure found in which the adsorbate stays whole, counted from the clean slab and the free adsorbate, and is negative for binding. A member that reacted in every start, or in effect in its lowest structure, is missing. Reactions weren't searched for and no barrier was calculated, so a member with no remark on a lower product may be only metastable too. Members can also differ in their cell, as each one's coverage shows, and unlike surfaces in their slab's thickness and in how fully they're ended."], "members": [{"member": "C2H6", "note": "0.8 per nm²; no bond to the surface; its class is unchecked against measurements", "r²SCAN+rVV10": -0.17, "rev-vdW-DF2": -0.17, "RPBE-D3": -0.18, "HSE06-D3": -0.2, "ωB97M-V": -0.21}, {"member": "EtOH", "note": "0.8 per nm²; no bond to the surface; its class is unchecked against measurements", "r²SCAN+rVV10": -0.26, "rev-vdW-DF2": -0.24, "RPBE-D3": -0.24, "HSE06-D3": -0.26, "ωB97M-V": -0.29}, {"member": "EtSH", "note": "0.8 per nm²; no bond to the surface; its class is unchecked against measurements", "r²SCAN+rVV10": -0.28, "rev-vdW-DF2": -0.28, "RPBE-D3": -0.29, "HSE06-D3": -0.35, "ωB97M-V": -0.34}], "agreement": {"margin": 0.05, "all methods": {"on_each_member's_sign": {"agree": 3, "disagree": 0}, "on_each_pair's_order": {"agree": 2, "disagree": 0, "too_close_to_tell": 1}}, "rev-vdW-DF2 against r²SCAN+rVV10": {"on_each_member's_sign": {"agree": 3, "disagree": 0}, "on_each_pair's_order": {"agree": 2, "disagree": 0, "too_close_to_tell": 1}, "mean_difference": 0.00667, "mean_absolute_difference_as_percent_of_the_mean_size": 2.8, "mean_absolute_difference_in_changes_between_members_as_percent_of_their_mean_size": 18.2}, "RPBE-D3 against r²SCAN+rVV10": {"on_each_member's_sign": {"agree": 3, "disagree": 0}, "on_each_pair's_order": {"agree": 2, "disagree": 0, "too_close_to_tell": 1}, "mean_difference": 0.0, "mean_absolute_difference_as_percent_of_the_mean_size": 5.6, "mean_absolute_difference_in_changes_between_members_as_percent_of_their_mean_size": 27.3}, "HSE06-D3 against r²SCAN+rVV10": {"on_each_member's_sign": {"agree": 3, "disagree": 0}, "on_each_pair's_order": {"agree": 2, "disagree": 0, "too_close_to_tell": 1}, "mean_difference": -0.0333, "mean_absolute_difference_as_percent_of_the_mean_size": 14.1, "mean_absolute_difference_in_changes_between_members_as_percent_of_their_mean_size": 63.6}, "ωB97M-V against r²SCAN+rVV10": {"on_each_member's_sign": {"agree": 3, "disagree": 0}, "on_each_pair's_order": {"agree": 2, "disagree": 0, "too_close_to_tell": 1}, "mean_difference": -0.0433, "mean_absolute_difference_as_percent_of_the_mean_size": 18.3, "mean_absolute_difference_in_changes_between_members_as_percent_of_their_mean_size": 27.3}}}]}